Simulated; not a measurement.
{"material": "Fm-3m GeTe(100) on Fd-3m MgAl₂O₄(100)", "family": "junctions of semiconductors and insulators", "design": {"substrate": "MgAl2O4", "film": "GeTe Fm-3m", "fit": 1}, "method": "One abrupt interface between two stoichiometric slabs in vacuum, at 0 K, with the film strained to the substrate. Indices are on the axes of each space group's standard setting. Each crystal was relaxed beforehand in r²SCAN+rVV10 in VASP. The learned potential PET-MAD ranked its faces and endings, and with D3 chose the arrangement, and but for magnetic metals and some other magnets set the film's thinning and inner displacements and each slab's far face, which DFT holds as they are. r²SCAN+rVV10 in our DFT code (PAW, 480 eV, dipole correction) relaxed up to 6 Å on each side of the interface, and the same atoms of each slab alone, for up to three pairs of endings. The values are those of the pair with the highest work of separation less the cost of its two cuts, which is the potential's less what the bare slabs gain in DFT. That pair's bare substrate is then looked up in a table, made once beforehand, of the slabs that this library's calculations relaxed for the same cut of that face. The lowest in the same cell and on the same k-mesh is taken, unless one on another mesh, or in a smaller cell that tiles this one, is clearly lower. Any with more paired anions is passed over. The table's slab is run as it stands, in this cell and on this k-mesh, and here it's 0.81 J/m² lower than the search's own. So the work of separation, the substrate's bare levels and the dipole are that slab's. The bare film is the search's own, and may not be its lowest. The film is then joined to that slab again, as it is wherever under 0.5 J/m² of work is left. On that build the new cell ends 0.13 J/m² below the first, so it's reported, and its positions from the learned potential are that placing's. The single points of both bare slabs are then that build's too, as are the bulk runs that line the slabs up. HSE06's edges are from an earlier build, and keep the places that they have there against the middle of r²SCAN+rVV10's gap. Band edges are those of the unstrained bulk crystals in HSE06, plus any spin–orbit shift, lined up by the atoms' potentials in each slab's middle, and followed to the interface along any field there. The spin–orbit shifts of GeTe are HSE06's own, on that build. They're how far the whole zone's edges move, against the mean potential, when the coupling is turned on.", "check_against_measurements": {"summary": "The valence offsets were compared with published measurements on 103 pairs, whatever face was measured, and the conduction offsets on 40, many of them derived from measured gaps. They were 0.91 and 0.93 eV off (root mean square). Half of the valence offsets were within 0.38 eV, but 19 missed by over 1 eV, and the worst by 3.9 eV. Sorted afterwards, those with a face that is said to be made neutral by a partly filled plane, or with a warning of a field, did no better than predicting no change, and those with a gap of over 6 eV were about 1.2 eV off. The work and the dipole are unchecked. About a fifth of the library was added after this comparison: most of its magnets, ordered alloys and semimetals, every crystal of over 24 atoms, and those with Pr, Nd or a noble gas.", "properties": {"valence offset": {"bar": "missed, with a mean error in a change of 0.92 eV, against a bar of 0.35 and 1.76 for predicting no change", "least_change_taken_as_resolved": "0.95 eV"}, "conduction offset": {"bar": "missed, with a mean error in a change of 0.70 eV, against a bar of 0.35 and 1.42 for predicting no change", "least_change_taken_as_resolved": "0.95 eV"}}}, "known_limit": "Our DFT code often warns that a k-mesh, which is shifted off Γ, lacks the crystal's symmetry. For 107 bulk crystals with that warning, the HSE06 gaps were within 0.1 eV of VASP's. Its effect on the slabs is untested.", "warnings": ["Nothing tests how far the two crystals would react in time, or whether this interface could be grown. Other faces, endings or oxygen contents can give very different values."], "caution": "Some of these results are doubtful; see the notes after them.", "substrate": {"formula": "MgAl2O4", "space_group": "Fd-3m", "lattice_lengths_A": [8.062, 8.062, 8.062], "face": "(100)", "cells_in_the_ending": 1, "outer_planes_before_relaxing": "AlO₂, Mg at 1.1 Å, Al₂O₄ at 2.1 Å (the cut goes through a plane of Al₂O₄, and leaves it partly filled, with AlO₂)", "on_the_relaxed_bare_face": "each element's outermost atom lies at a depth of 0.0 Å for O, 1.0 Å for Al and 1.2 Å for Mg", "hse06_gap_eV": 7.27, "r2scan_rvv10_gap_without_spin_orbit_coupling_eV": 6.23, "spin_orbit_coupling_included": false, "bare_ionisation_energy_eV": 8.95, "bare_electron_affinity_eV": 1.68}, "film": {"formula": "GeTe", "space_group": "Fm-3m", "lattice_lengths_A": [5.945, 5.945, 5.945], "face": "(100)", "cells_in_the_ending": 1, "outer_planes_before_relaxing": "GeTe, GeTe at 3.0 Å", "on_the_relaxed_bare_face": "each element's outermost atom lies at a depth of 0.0 Å for Te and 0.3 Å for Ge", "note": "The lattice lengths are the unstrained crystal's, and the bare levels the strained film's.", "hse06_gap_eV": 0.26, "r2scan_rvv10_gap_without_spin_orbit_coupling_eV": 0.12, "spin_orbit_coupling_included": true, "bare_ionisation_energy_eV": null, "bare_electron_affinity_eV": null}, "fit": "2 cells of GeTe(100) on 1 of MgAl₂O₄(100), with [010] along [011], in 32.5 Å² and 95 atoms; the film is strained by −4.1% and −4.1% in the plane and +0.9% along its normal", "values": {"valence_offset_eV": null, "conduction_offset_eV": null, "work_of_separation_J_per_m2": null, "shortest_distance_across_A": null, "interface_dipole_eV": null, "alignment": null}, "standard_errors": {}, "definitions": {"valence_offset_eV": "The film's valence edge less the substrate's.", "conduction_offset_eV": "The film's conduction edge less the substrate's.", "work_of_separation_J_per_m2": "The energy to part the interface into two relaxed slabs, with the film still strained.", "shortest_distance_across_A": "The shortest distance between an atom of the substrate and one of the film.", "interface_dipole_eV": "How far joining raises the film's levels against the substrate's, from where a common vacuum level puts them."}, "search": ["MgAl₂O₄ ends, before relaxing and in one cell of its face, in AlO₂, Mg at 1.1 Å, Al₂O₄ at 2.1 Å (the cut goes through a plane of Al₂O₄, and leaves it partly filled, with AlO₂)", "GeTe ends, before relaxing and in one cell of its face, in GeTe, GeTe at 3.0 Å"], "other_endings": [], "bonding": null, "structure": {"cell_A": [[5.7, 0.0, 0.0], [0.0, 5.7, 0.0], [0.0, 0.0, 56.0]], "symbols": "O Al O Mg O O Al Al O O Mg O O Al Al O O Mg O O Al Al O O Mg O O Al Al O O Mg O O Al Al O O Mg O O Al Al O O Mg O O Al Al O O Mg O O Al Al O O Mg O Al O Ge Te Ge Te Ge Te Ge Te Ge Te Ge Te Ge Te Ge Te Ge Te Ge Te Ge Te Ge Te Ge Te Ge Te Ge Te Ge Te", "substrate_atoms": 63, "positions_from_the_learned_potential_A": [[1.28, 3.2, 6.88], [5.66, 3.94, 7.52], [4.09, 4.57, 7.43], [2.75, 3.1, 8.05], [5.61, 1.12, 9.13], [0.09, 4.37, 9.26], [4.18, 5.61, 9.17], [1.35, 0.05, 9.49], [2.71, 4.44, 9.5], [2.79, 1.27, 9.23], [0.01, 2.7, 10.3], [1.56, 0.08, 11.3], [4.09, 0.01, 11.18], [2.87, 1.45, 11.32], [2.83, 4.28, 11.34], [4.12, 2.85, 11.42], [1.57, 2.84, 11.44], [5.64, 5.7, 12.34], [2.85, 4.12, 13.23], [2.85, 1.58, 13.23], [1.43, 2.85, 13.34], [4.28, 2.85, 13.34], [0.0, 1.58, 13.45], [0.0, 4.12, 13.45], [2.85, 0.0, 14.35], [4.43, 2.85, 15.25], [1.27, 2.85, 15.25], [0.0, 4.28, 15.36], [0.0, 1.43, 15.36], [1.27, 0.0, 15.47], [4.43, 0.0, 15.47], [2.85, 2.85, 16.37], [0.0, 1.27, 17.27], [0.0, 4.43, 17.27], [4.28, 0.0, 17.37], [1.43, 0.0, 17.37], [2.85, 4.43, 17.48], [2.85, 1.27, 17.48], [0.0, 2.85, 18.38], [1.58, 0.0, 19.28], [4.12, 0.0, 19.28], [2.85, 1.43, 19.39], [2.85, 4.28, 19.39], [4.12, 2.85, 19.5], [1.58, 2.85, 19.5], [0.0, 0.04, 20.38], [2.85, 4.09, 21.32], [2.85, 1.58, 21.32], [1.39, 2.8, 21.42], [4.31, 2.8, 21.42], [0.0, 1.63, 21.4], [0.0, 4.18, 21.54], [2.85, 5.69, 22.34], [4.38, 2.93, 23.38], [1.32, 2.93, 23.38], [0.0, 4.32, 23.33], [4.34, 1.47, 24.54], [1.44, 5.49, 23.78], [4.26, 5.49, 23.78], [2.85, 3.84, 24.31], [0.0, 1.56, 25.53], [1.36, 1.47, 24.54], [2.85, 1.97, 25.25], [4.51, 3.17, 48.94], [4.64, 0.41, 49.12], [4.57, 0.37, 46.3], [4.64, 3.26, 46.11], [4.58, 3.22, 43.24], [4.63, 0.4, 43.06], [4.58, 0.37, 40.24], [4.63, 3.25, 40.07], [4.58, 3.22, 37.24], [4.63, 0.4, 37.07], [4.58, 0.37, 34.24], [4.63, 3.25, 34.07], [4.63, 3.26, 31.04], [4.65, 0.41, 31.15], [4.64, 0.42, 28.41], [4.67, 3.27, 28.11], [1.66, 0.32, 48.94], [1.79, 3.26, 49.12], [1.72, 3.22, 46.3], [1.78, 0.41, 46.11], [1.73, 0.37, 43.24], [1.78, 3.25, 43.06], [1.73, 3.22, 40.24], [1.78, 0.4, 40.07], [1.73, 0.37, 37.24], [1.78, 3.25, 37.07], [1.73, 3.22, 34.24], [1.78, 0.4, 34.07], [1.78, 0.41, 31.04], [1.8, 3.26, 31.15], [1.79, 3.26, 28.41], [1.82, 0.41, 28.11]], "relaxed_positions_A": [[1.28, 3.2, 6.88], [5.66, 3.94, 7.52], [4.09, 4.57, 7.43], [2.75, 3.1, 8.05], [5.61, 1.12, 9.13], [0.09, 4.37, 9.26], [4.18, 5.61, 9.17], [1.35, 0.05, 9.49], [2.71, 4.44, 9.5], [2.79, 1.27, 9.23], [0.01, 2.7, 10.3], [1.56, 0.08, 11.3], [4.09, 0.01, 11.18], [2.87, 1.45, 11.32], [2.83, 4.28, 11.34], [4.12, 2.85, 11.42], [1.57, 2.84, 11.44], [5.64, 5.7, 12.34], [2.85, 4.12, 13.23], [2.85, 1.58, 13.23], [1.43, 2.85, 13.34], [4.28, 2.85, 13.34], [0.0, 1.58, 13.45], [0.0, 4.12, 13.45], [2.85, 0.0, 14.35], [4.43, 2.85, 15.25], [1.27, 2.85, 15.25], [0.0, 4.28, 15.36], [0.0, 1.43, 15.36], [1.27, 0.0, 15.47], [4.43, 0.0, 15.47], [2.85, 2.85, 16.37], [0.0, 1.27, 17.27], [0.0, 4.43, 17.27], [4.28, 0.0, 17.37], [1.43, 0.0, 17.37], [2.85, 4.43, 17.48], [2.85, 1.27, 17.48], [0.0, 2.85, 18.38], [1.58, 0.0, 19.28], [4.12, 0.0, 19.28], [2.85, 1.43, 19.39], [2.85, 4.28, 19.39], [4.12, 2.85, 19.5], [1.58, 2.85, 19.5], [-0.0, 0.05, 20.38], [2.85, 4.09, 21.31], [2.85, 1.58, 21.33], [1.39, 2.81, 21.42], [4.31, 2.81, 21.42], [-0.0, 1.64, 21.41], [-0.0, 4.18, 21.54], [2.84, 5.68, 22.34], [4.37, 2.94, 23.39], [1.32, 2.94, 23.4], [-0.0, 4.33, 23.34], [4.33, 1.47, 24.52], [1.44, 5.5, 23.78], [4.26, 5.5, 23.77], [2.85, 3.86, 24.37], [-0.01, 1.53, 25.52], [1.36, 1.46, 24.53], [2.85, 1.96, 25.25], [4.53, 3.19, 48.89], [4.67, 0.43, 49.07], [4.6, 0.39, 46.26], [4.66, 3.27, 46.07], [4.61, 3.24, 43.19], [4.65, 0.41, 43.02], [4.61, 0.39, 40.19], [4.65, 3.26, 40.02], [4.61, 3.24, 37.2], [4.65, 0.41, 37.02], [4.61, 0.39, 34.2], [4.65, 3.26, 34.02], [4.63, 3.31, 30.98], [4.69, 0.45, 31.09], [4.7, 0.47, 28.33], [4.69, 3.34, 28.05], [1.68, 0.34, 48.89], [1.82, 3.28, 49.07], [1.74, 3.24, 46.26], [1.81, 0.42, 46.07], [1.76, 0.39, 43.19], [1.8, 3.26, 43.02], [1.76, 3.24, 40.19], [1.8, 0.41, 40.02], [1.76, 0.39, 37.2], [1.8, 3.26, 37.02], [1.76, 3.24, 34.2], [1.8, 0.41, 34.02], [1.82, 0.37, 30.99], [1.82, 3.26, 31.08], [1.78, 3.21, 28.34], [1.88, 0.39, 28.1]], "largest_force_eV_per_A": 0.059}, "notes_on_the_results": {"warnings": ["MgAl₂O₄'s bare levels, and so the dipole, are those of its partly filled plane, and may be far from a real surface's. So may the line-up, where the crystals hardly bond.", "The slab of GeTe carries a field. The values are less sure for that.", "Spin–orbit coupling may close or invert GeTe's gap, so its edges may be out by a few tenths of an eV.", "The joined cell has next to no gap in r²SCAN, so the offsets depend on how the states there are filled.", "The joined cell has rearranged, moving an atom of O in MgAl₂O₄ by 2.8 Å, and another search could end elsewhere.", "Alone, the slab of MgAl₂O₄ has rearranged, moving an atom of O by 2.8 Å, much as in the joined cell. Its bare levels are that slab's, and the work is measured against it.", "The comparison with measurements had each search's own bare slabs and joined cell, so it doesn't test a work that is found this way.", "The comparison with measurements had no search of the whole zone, and took every spin–orbit shift from r²SCAN, so it doesn't test how the edges of GeTe are found here."], "why_null": "Values of bare_ionisation_energy_eV, bare_electron_affinity_eV, valence_offset_eV, conduction_offset_eV, work_of_separation_J_per_m2, interface_dipole_eV, alignment, shortest_distance_across_A and bonding that aren't known to be sound are left out."}, "run_times": ["structure search with the learned potential PET-MAD and D3 (95 atoms): 406 s on 16 vCPUs (AMD EPYC).", "r²SCAN+rVV10 potentials and edges of a bulk crystal in our DFT code, 2 runs (2 to 14 atoms): 3 to 4 s each on 16 vCPUs (AMD EPYC).", "HSE06 band edges of a bulk crystal in our DFT code, 2 runs (2 to 14 atoms): 5 to 11 s each on 16 vCPUs (AMD EPYC, Intel Xeon).", "r²SCAN+rVV10 relaxation of a slab in our DFT code, 3 runs (32 to 95 atoms): 43 to 780 s each on 16 vCPUs (AMD EPYC).", "r²SCAN+rVV10 single point of a slab in our DFT code, 3 runs (32 to 95 atoms): 16 to 72 s each on 16 vCPUs (AMD EPYC, Intel Xeon).", "r²SCAN+rVV10 single point of the table's slab in our DFT code (63 atoms): 21 s on 16 vCPUs (AMD EPYC).", "r²SCAN+rVV10 single point of a slab in our DFT code, 4 runs (32 to 95 atoms): 34 to 270 s each on 8 vCPUs (AMD EPYC, Intel Xeon).", "potentials and band edges of a bulk crystal in our DFT code, in r²SCAN+rVV10, 2 runs (2 to 14 atoms): 5 to 9 s each on 16 vCPUs (AMD EPYC, Intel Xeon).", "search of a film's placings with the learned potential PET-MAD and D3 (95 atoms): 69 s on 16 vCPUs (Intel Xeon).", "r²SCAN+rVV10 relaxation of a slab in our DFT code (95 atoms): 425 s on 16 vCPUs (Intel Xeon).", "HSE06 band edges of MgAl₂O₄, at listed points and over the zone, in our DFT code (14 atoms): 17 s on 16 vCPUs (AMD EPYC).", "HSE06 band edges of GeTe, at listed points and over the zone, in our DFT code (2 atoms): 10 s on 16 vCPUs (AMD EPYC).", "HSE06 band edges of GeTe over the zone, without and with spin–orbit coupling, each started from r²SCAN, in our DFT code (2 atoms): 27 s on 16 vCPUs (Intel Xeon)."]}